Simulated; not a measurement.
{"series": "Wet etching by HO₂⁻, keeping its O–O bond, with 3 further water molecules: Si(OH)₃ bound to SiH₃ through a bridge", "what_changes": "the bridge", "about": "These values are gathered from the members' own records, and the series may have further members that aren't given here. A pair of members is compared in the methods that have both. The methods disagree on it if two put it in opposite orders, each by more than any stated margin, and it's otherwise too close to tell if one is within that margin. Signs are counted likewise. A percentage is null where the mean size is within the margin. Agreement between methods doesn't show that they're right.", "quantities": [{"quantity": "the free-energy barrier at 25 °C, in kJ/mol, as the largest rise from the separate reactants, their complex or an intermediate", "methods_and_checks": ["Each cluster is a free molecule, whose name gives the bond that breaks after a dash, or as atoms 1 and 2 of its SMILES, and one step's rate isn't a film's etch rate. The functionals' values are def2-TZVPD single points by PySCF 2.15.1, in SMD water unless another continuum is named, on B3LYP-D4's structures, which a learned potential proposed, and with B3LYP-D4's vibrations. Any CCSD(T) is Psi4 1.11's DLPNO, with MP2's correction to the basis limit and ωB97M-V's solvation. The separate reactants are the cluster alone, and the etchant with its waters, each at 1 mol/L but for water, which is pure. Every method's barrier is along the path whose top is the lowest found by ωB97M-V, though it may start from a minimum beside that path, and every method's highest free energy is on that same path, which needn't be the lowest by the other methods. These calculations missed their check against measurements. ωB97M-V's barriers are 13 kJ/mol (17%) off on average for molecules in water, and order 49 of 53 clearly different pairs rightly, but its differences are about as far off as the measured ones are large. Against films' etch rates it's 27 kJ/mol (30%) off for Si, Ge and their compounds, and 44 (54%) too low for metals' oxides. It orders only 24 of 35 clear pairs of films rightly, and wrongly makes nitride faster than silica in dilute HF, and Ge slower than Si in H₂O₂."], "members": [{"member": "Si(OH)₃–OSiH₃", "note": "Associative.", "ωB97M-V": 66.1, "PBE0-D3(BJ)": 69.5, "r²SCAN-D4": 64.0, "LC-ωPBE-D3(BJ)": 71.7, "CCSD(T)": 68.2, "ωB97M-V in C-PCM": 60.1}, {"member": "Si(OH)₃–NHSiH₃", "note": "Associative.", "ωB97M-V": 52.3, "PBE0-D3(BJ)": 52.5, "r²SCAN-D4": 45.4, "LC-ωPBE-D3(BJ)": 54.5, "CCSD(T)": 55.4, "ωB97M-V in C-PCM": 55.4}, {"member": "Si(OH)₃–N(SiH₃)₂", "note": "Associative.", "ωB97M-V": 69.1, "PBE0-D3(BJ)": 76.8, "r²SCAN-D4": 68.0, "LC-ωPBE-D3(BJ)": 72.4, "ωB97M-V in C-PCM": 69.0}], "agreement": {"margin": 4.0, "all methods": {"on_each_member's_sign": {"agree": 3, "disagree": 0}, "on_each_pair's_order": {"agree": 2, "disagree": 0, "too_close_to_tell": 1}}, "PBE0-D3(BJ) against ωB97M-V": {"on_each_member's_sign": {"agree": 3, "disagree": 0}, "on_each_pair's_order": {"agree": 2, "disagree": 0, "too_close_to_tell": 1}, "mean_difference": 3.77, "mean_absolute_difference_as_percent_of_the_mean_size": 6.0, "mean_absolute_difference_in_changes_between_members_as_percent_of_their_mean_size": 44.6}, "r²SCAN-D4 against ωB97M-V": {"on_each_member's_sign": {"agree": 3, "disagree": 0}, "on_each_pair's_order": {"agree": 2, "disagree": 0, "too_close_to_tell": 1}, "mean_difference": -3.37, "mean_absolute_difference_as_percent_of_the_mean_size": 5.4, "mean_absolute_difference_in_changes_between_members_as_percent_of_their_mean_size": 34.5}, "LC-ωPBE-D3(BJ) against ωB97M-V": {"on_each_member's_sign": {"agree": 3, "disagree": 0}, "on_each_pair's_order": {"agree": 2, "disagree": 0, "too_close_to_tell": 1}, "mean_difference": 3.7, "mean_absolute_difference_as_percent_of_the_mean_size": 5.9, "mean_absolute_difference_in_changes_between_members_as_percent_of_their_mean_size": 20.2}, "ωB97M-V in C-PCM against ωB97M-V": {"on_each_member's_sign": {"agree": 3, "disagree": 0}, "on_each_pair's_order": {"agree": 2, "disagree": 0, "too_close_to_tell": 1}, "mean_difference": -1.0, "mean_absolute_difference_as_percent_of_the_mean_size": 4.9, "mean_absolute_difference_in_changes_between_members_as_percent_of_their_mean_size": 54.2}, "CCSD(T) against ωB97M-V": {"on_each_member's_sign": {"agree": 2, "disagree": 0}, "on_each_pair's_order": {"agree": 1, "disagree": 0}, "mean_difference": 2.6, "mean_absolute_difference_as_percent_of_the_mean_size": 4.4, "mean_absolute_difference_in_changes_between_members_as_percent_of_their_mean_size": 7.2}}}, {"quantity": "the path's highest free energy above the separate reactants at 25 °C, in kJ/mol", "methods_and_checks": ["Each cluster is a free molecule, whose name gives the bond that breaks after a dash, or as atoms 1 and 2 of its SMILES, and one step's rate isn't a film's etch rate. The functionals' values are def2-TZVPD single points by PySCF 2.15.1, in SMD water unless another continuum is named, on B3LYP-D4's structures, which a learned potential proposed, and with B3LYP-D4's vibrations. Any CCSD(T) is Psi4 1.11's DLPNO, with MP2's correction to the basis limit and ωB97M-V's solvation. The separate reactants are the cluster alone, and the etchant with its waters, each at 1 mol/L but for water, which is pure. Every method's barrier is along the path whose top is the lowest found by ωB97M-V, though it may start from a minimum beside that path, and every method's highest free energy is on that same path, which needn't be the lowest by the other methods. These calculations missed their check against measurements. ωB97M-V's barriers are 13 kJ/mol (17%) off on average for molecules in water, and order 49 of 53 clearly different pairs rightly, but its differences are about as far off as the measured ones are large. Against films' etch rates it's 27 kJ/mol (30%) off for Si, Ge and their compounds, and 44 (54%) too low for metals' oxides. It orders only 24 of 35 clear pairs of films rightly, and wrongly makes nitride faster than silica in dilute HF, and Ge slower than Si in H₂O₂."], "members": [{"member": "Si(OH)₃–OSiH₃", "ωB97M-V": 61.2, "PBE0-D3(BJ)": 59.5, "r²SCAN-D4": 52.2, "LC-ωPBE-D3(BJ)": 69.0, "CCSD(T)": 66.0, "ωB97M-V in C-PCM": 50.6}, {"member": "Si(OH)₃–NHSiH₃", "ωB97M-V": 52.3, "PBE0-D3(BJ)": 47.2, "r²SCAN-D4": 38.2, "LC-ωPBE-D3(BJ)": 54.5, "CCSD(T)": 55.4, "ωB97M-V in C-PCM": 50.7}, {"member": "Si(OH)₃–N(SiH₃)₂", "ωB97M-V": 65.4, "PBE0-D3(BJ)": 67.7, "r²SCAN-D4": 57.4, "LC-ωPBE-D3(BJ)": 70.9, "ωB97M-V in C-PCM": 62.6}], "agreement": {"margin": 4.0, "all methods": {"on_each_member's_sign": {"agree": 3, "disagree": 0}, "on_each_pair's_order": {"agree": 1, "disagree": 0, "too_close_to_tell": 2}}, "PBE0-D3(BJ) against ωB97M-V": {"on_each_member's_sign": {"agree": 3, "disagree": 0}, "on_each_pair's_order": {"agree": 3, "disagree": 0}, "mean_difference": -1.5, "mean_absolute_difference_as_percent_of_the_mean_size": 5.1, "mean_absolute_difference_in_changes_between_members_as_percent_of_their_mean_size": 56.5}, "r²SCAN-D4 against ωB97M-V": {"on_each_member's_sign": {"agree": 3, "disagree": 0}, "on_each_pair's_order": {"agree": 3, "disagree": 0}, "mean_difference": -10.4, "mean_absolute_difference_as_percent_of_the_mean_size": 17.4, "mean_absolute_difference_in_changes_between_members_as_percent_of_their_mean_size": 46.6}, "LC-ωPBE-D3(BJ) against ωB97M-V": {"on_each_member's_sign": {"agree": 3, "disagree": 0}, "on_each_pair's_order": {"agree": 2, "disagree": 0, "too_close_to_tell": 1}, "mean_difference": 5.17, "mean_absolute_difference_as_percent_of_the_mean_size": 8.7, "mean_absolute_difference_in_changes_between_members_as_percent_of_their_mean_size": 42.7}, "ωB97M-V in C-PCM against ωB97M-V": {"on_each_member's_sign": {"agree": 3, "disagree": 0}, "on_each_pair's_order": {"agree": 2, "disagree": 0, "too_close_to_tell": 1}, "mean_difference": -5.0, "mean_absolute_difference_as_percent_of_the_mean_size": 8.4, "mean_absolute_difference_in_changes_between_members_as_percent_of_their_mean_size": 68.7}, "CCSD(T) against ωB97M-V": {"on_each_member's_sign": {"agree": 2, "disagree": 0}, "on_each_pair's_order": {"agree": 1, "disagree": 0}, "mean_difference": 3.95, "mean_absolute_difference_as_percent_of_the_mean_size": 7.0, "mean_absolute_difference_in_changes_between_members_as_percent_of_their_mean_size": 19.1}}}]}